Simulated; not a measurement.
{"material": "Cmcm HfTe₅(010) on Fm-3m Mg₂Si(111)", "family": "metals on semiconductors and insulators", "design": {"substrate": "Mg2Si", "film": "HfTe5", "fit": 1}, "method": "One abrupt interface between two stoichiometric slabs in vacuum, at 0 K, with the film strained to the substrate. Indices are on the axes of each space group's standard setting. Each crystal was relaxed beforehand in r²SCAN+rVV10 in VASP. The learned potential PET-MAD ranked its faces and endings, and with D3 chose the arrangement, and but for magnetic metals and some other magnets set the film's thinning and inner displacements and each slab's far face, which DFT holds as they are. r²SCAN+rVV10 in our DFT code (PAW, 480 eV, dipole correction) relaxed up to 6 Å on each side of the interface, and the same atoms of each slab alone, for up to three pairs of endings. The values are those of the pair with the highest work of separation less the cost of its two cuts, which is the potential's less what the bare slabs gain in DFT. Band edges are those of the unstrained bulk crystals in HSE06, plus any spin–orbit shift from r²SCAN in VASP, lined up by the atoms' potentials in each slab's middle, and followed to the interface along any field there.", "check_against_measurements": {"summary": "The barriers were compared with published measurements on 249 pairs, whatever face was measured and with a pair's two barriers related by its measured gap, and were 0.45 eV off for electrons and 0.53 for holes (root mean square), with the largest misses on wide gaps. Their differences between two substrates under one metal beat predicting none, though for electrons only narrowly without the gaps of over 5 eV, but those between two metals on one substrate didn't: they were 0.44 eV off against 0.38, though 70% of those measured at 0.2 eV or more had the right sign. The works were compared with those of 62 pairs, mostly from liquid drops on ceramics or glass and then raised by 28% (the median by which the solid metals' calculated surface energies exceed their liquids' measured surface tensions), and were 0.76 J/m² too high on average, most of all on nitrides, SiC and diamond, and their differences were worse than predicting none (1.04 against 0.54 J/m²). The dipole is unchecked. Where two metals' barriers were calculated to differ by 0.65 eV or more, the measured difference was typically a third of that, so a ranking of metals is the calculation's, and may not hold in real contacts. The 25 electron barriers that were calculated at 0.6 eV or less, with 1.5 eV or more for holes, were 0.5 eV too low on average. About a fifth of the library was added after this comparison: most of its magnets, ordered alloys and semimetals, every crystal of over 24 atoms, and those with Pr, Nd or a noble gas. Eleven electron barriers with those metals, seven of them Cr's, were then 0.77 eV off, or 0.43 without Cr on BN, which was 2.2 eV too low. Three more were stopped unfinished.", "properties": {"electron barrier": {"bar": "missed, with an error in a change of substrate of 0.63 eV, against a bar of 0.40 and 1.31 for predicting no change", "least_change_taken_as_resolved": "0.65 eV"}, "hole barrier": {"bar": "missed, with an error in a change of substrate of 0.80 eV, against a bar of 0.40 and 1.71 for predicting no change", "least_change_taken_as_resolved": "0.8 eV"}}, "failed": {"a barrier's change between two metals on one substrate": "an error of 0.44 eV, against a bar of 0.40 and 0.38 for predicting no change", "work of separation": "an error in a change of 1.04 J/m², against a bar of 0.45 and 0.54 for predicting no change"}}, "known_limit": "Against measurements of liquid metals on crystals with a gap, this method's works of separation did worse than predicting no change. They are those of ideal, clean faces, and can be many times the measured ones, above all on diamond, SiC and nitrides. Our DFT code often warns that a k-mesh, which is shifted off Γ, lacks the crystal's symmetry. For 107 bulk crystals with that warning, the HSE06 gaps were within 0.1 eV of VASP's. Its effect on the slabs is untested.", "warnings": ["Nothing tests how far the two crystals would react in time, or whether this interface could be grown. Other faces, endings or oxygen contents can give very different values."], "caution": "Some of these results are doubtful; see the notes after them.", "substrate": {"formula": "Mg2Si", "space_group": "Fm-3m", "lattice_lengths_A": [6.322, 6.322, 6.322], "face": "(111)", "cells_in_the_ending": 1, "outer_planes_before_relaxing": "Mg, Si at 0.9 Å, Mg at 1.8 Å", "on_the_relaxed_bare_face": "each element's outermost atom lies at a depth of 0.0 Å for Mg and 0.7 Å for Si", "hse06_gap_eV": 0.54, "r2scan_rvv10_gap_without_spin_orbit_coupling_eV": 0.4, "spin_orbit_coupling_included": false, "bare_ionisation_energy_eV": 3.44, "bare_electron_affinity_eV": 2.9}, "film": {"formula": "HfTe5", "space_group": "Cmcm", "lattice_lengths_A": [3.994, 14.745, 13.71], "face": "(010)", "cells_in_the_ending": 1, "outer_planes_before_relaxing": "Te₂, HfTe at 1.5 Å, Te₂ at 2.1 Å", "on_the_relaxed_bare_face": "each element's outermost atom lies at a depth of 0.0 Å for Te and 1.7 Å for Hf", "note": "The lattice lengths are the unstrained crystal's, and the bare levels the strained film's.", "bare_work_function_eV": 4.37}, "fit": "2 cells of HfTe₅(010) on 6 of Mg₂Si(111), with [100] along [1-21], in 103.8 Å² and 174 atoms; the film is strained by −2.2% and −3.1% in the plane and +1.3% along its normal", "values": {"electron_barrier_eV": 0.53, "hole_barrier_eV": 0.01, "work_of_separation_J_per_m2": 0.36, "shortest_distance_across_A": 2.93, "interface_dipole_eV": 0.95}, "standard_errors": {"electron_barrier_eV": 0.2, "hole_barrier_eV": 0.2, "interface_dipole_eV": 0.2}, "definitions": {"electron_barrier_eV": "The substrate's conduction edge less the Fermi level.", "hole_barrier_eV": "The Fermi level less the substrate's valence edge.", "work_of_separation_J_per_m2": "The energy to part the interface into two relaxed slabs, with the film still strained.", "shortest_distance_across_A": "The shortest distance between an atom of the substrate and one of the film.", "interface_dipole_eV": "How far joining raises the film's levels against the substrate's, from where a common vacuum level puts them.", "standard_errors": "Rough allowances for tied endings, a field in a slab, charge in r²SCAN's bands or a semimetal's gap on the k-mesh. They aren't statistical, and leave out the method's own error."}, "search": ["the learned potential PET-MAD, with D3's dispersion, relaxed 32 placings, and has a work of separation of 0.54 J/m² for this one", "Mg₂Si ends, before relaxing and in one cell of its face, in Mg, Si at 0.9 Å, Mg at 1.8 Å", "HfTe₅ ends, before relaxing and in one cell of its face, in Te₂, HfTe at 1.5 Å, Te₂ at 2.1 Å"], "other_endings": [], "bonding": "shortest distance across 2.93 Å (Te–Mg, the film's atom first); contacts within 1.17 times their covalent radii and 0.7 Å of both atoms' shortest: Te–Mg 3.9 per nm² at 2.93–3.13 Å", "structure": {"cell_A": [[0.0, 7.743, 0.0], [-13.411, 0.0, 0.0], [0.0, 0.0, 51.84]], "symbols": "Mg Si Mg Mg Si Mg Mg Si Mg Mg Si Mg Mg Si Mg Mg Si Mg Mg Si Mg Mg Si Mg Mg Si Mg Mg Si Mg Mg Si Mg Mg Si Mg Mg Si Mg Mg Si Mg Mg Si Mg Mg Si Mg Mg Si Mg Mg Si Mg Mg Si Mg Mg Si Mg Mg Si Mg Mg Si Mg Mg Si Mg Mg Si Mg Mg Si Mg Mg Si Mg Mg Si Mg Mg Si Mg Mg Si Mg Mg Si Mg Mg Si Mg Mg Si Mg Mg Si Mg Mg Si Mg Mg Si Mg Mg Si Mg Mg Si Mg Mg Si Mg Mg Si Mg Mg Si Mg Mg Si Mg Mg Si Mg Te Te Te Hf Te Te Te Te Hf Te Te Te Te Te Te Hf Te Te Te Te Hf Te Te Te Te Te Te Hf Te Te Te Te Hf Te Te Te Te Te Te Hf Te Te Te Te Hf Te Te Te", "substrate_atoms": 126, "positions_from_the_learned_potential_A": [[-8.94, 2.58, 6.68], [-8.94, 0.0, 7.36], [-6.7, 1.29, 8.35], [-8.94, 0.0, 10.13], [-6.7, 1.29, 11.06], [-8.94, 2.58, 11.96], [-6.71, 1.29, 13.78], [-8.94, 2.58, 14.69], [-8.94, 7.74, 15.6], [-8.94, 2.58, 17.43], [-8.94, 7.74, 18.34], [-6.71, 1.29, 19.25], [-8.94, 7.74, 21.08], [-6.71, 1.29, 21.99], [-8.94, 2.58, 22.9], [-6.71, 1.29, 24.73], [-8.93, 2.59, 25.59], [-8.92, 7.74, 26.55], [-8.96, 2.58, 28.34], [-8.94, 0.0, 29.23], [-6.74, 1.27, 30.1], [-11.18, 6.45, 6.68], [-11.18, 3.87, 7.36], [-8.94, 5.16, 8.35], [-11.17, 3.87, 10.13], [-8.94, 5.16, 11.06], [-11.18, 6.45, 11.96], [-8.94, 5.16, 13.78], [-11.18, 6.45, 14.69], [-11.18, 3.87, 15.6], [-11.18, 6.45, 17.43], [-11.18, 3.87, 18.34], [-8.94, 5.16, 19.25], [-11.18, 3.87, 21.08], [-8.94, 5.16, 21.99], [-11.18, 6.45, 22.9], [-8.94, 5.16, 24.73], [-11.18, 6.47, 25.59], [-11.18, 3.88, 26.52], [-11.18, 6.47, 28.32], [-11.18, 3.88, 29.16], [-9.0, 5.16, 30.09], [-4.47, 2.58, 6.68], [-4.47, 0.0, 7.36], [-2.23, 1.29, 8.35], [-4.47, 0.0, 10.13], [-2.23, 1.29, 11.06], [-4.47, 2.58, 11.96], [-2.24, 1.29, 13.78], [-4.47, 2.58, 14.69], [-4.47, 7.74, 15.6], [-4.47, 2.58, 17.43], [-4.47, 7.74, 18.34], [-2.24, 1.29, 19.25], [-4.47, 7.74, 21.08], [-2.24, 1.29, 21.99], [-4.47, 2.58, 22.9], [-2.24, 1.29, 24.73], [-4.47, 2.57, 25.64], [-4.47, 7.74, 26.63], [-4.47, 2.59, 28.43], [-4.47, 7.71, 29.41], [-2.21, 1.27, 30.1], [-6.71, 6.45, 6.68], [-6.71, 3.87, 7.36], [-4.47, 5.16, 8.35], [-6.7, 3.87, 10.13], [-4.47, 5.16, 11.06], [-6.71, 6.45, 11.96], [-4.47, 5.16, 13.78], [-6.71, 6.45, 14.69], [-6.71, 3.87, 15.6], [-6.71, 6.45, 17.43], [-6.71, 3.87, 18.34], [-4.47, 5.16, 19.25], [-6.71, 3.87, 21.08], [-4.47, 5.16, 21.99], [-6.71, 6.45, 22.9], [-4.47, 5.16, 24.73], [-6.69, 6.44, 25.63], [-6.7, 3.87, 26.6], [-6.69, 6.42, 28.41], [-6.72, 3.86, 29.37], [-4.47, 5.09, 30.35], [-13.41, 2.58, 6.68], [-13.41, 0.0, 7.36], [-11.17, 1.29, 8.35], [-13.41, 0.0, 10.13], [-11.17, 1.29, 11.06], [-0.0, 2.58, 11.96], [-11.18, 1.29, 13.78], [0.0, 2.58, 14.69], [0.0, 0.0, 15.6], [0.0, 2.58, 17.43], [0.0, 0.0, 18.34], [-11.18, 1.29, 19.25], [0.0, 0.0, 21.08], [-11.18, 1.29, 21.99], [0.0, 2.58, 22.9], [-11.18, 1.29, 24.73], [-0.01, 2.59, 25.6], [-0.03, 0.0, 26.56], [-13.39, 2.58, 28.34], [-0.01, 0.0, 29.24], [-11.18, 1.34, 30.14], [-2.23, 6.45, 6.68], [-2.23, 3.87, 7.36], [-13.41, 5.16, 8.35], [-2.23, 3.87, 10.13], [-13.41, 5.16, 11.06], [-2.24, 6.45, 11.96], [-0.0, 5.16, 13.78], [-2.24, 6.45, 14.69], [-2.24, 3.87, 15.6], [-2.24, 6.45, 17.43], [-2.24, 3.87, 18.34], [-0.0, 5.16, 19.25], [-2.24, 3.87, 21.08], [0.0, 5.16, 21.99], [-2.24, 6.45, 22.9], [0.0, 5.16, 24.73], [-2.25, 6.44, 25.63], [-2.24, 3.87, 26.6], [-2.25, 6.43, 28.41], [-2.23, 3.86, 29.37], [-13.35, 5.17, 30.11], [-5.81, 1.99, 45.15], [-3.05, 1.98, 45.16], [-11.15, 3.91, 43.89], [-4.42, 3.92, 43.45], [-0.22, 1.99, 43.16], [-8.64, 1.99, 43.16], [-1.94, 3.92, 41.88], [-6.9, 3.93, 41.89], [-11.13, 1.98, 41.63], [-4.44, 1.98, 41.2], [-9.75, 0.05, 39.92], [-12.52, 0.03, 39.92], [-5.82, 3.91, 37.75], [-3.05, 3.92, 37.76], [-11.16, 1.96, 36.66], [-4.43, 1.98, 36.03], [-0.23, 0.04, 35.91], [-8.64, 0.04, 35.91], [-1.94, 1.97, 34.53], [-6.93, 1.97, 34.53], [-11.14, 0.06, 34.45], [-4.45, 0.04, 33.76], [-9.72, 1.96, 32.72], [-12.57, 1.96, 32.74], [-5.81, 5.86, 45.15], [-3.05, 5.86, 45.16], [-11.15, 0.04, 43.89], [-4.42, 0.05, 43.45], [-0.22, 5.86, 43.16], [-8.64, 5.86, 43.16], [-1.94, 0.05, 41.88], [-6.9, 0.06, 41.89], [-11.13, 5.85, 41.63], [-4.44, 5.85, 41.2], [-9.75, 3.92, 39.92], [-12.52, 3.91, 39.92], [-5.82, 0.04, 37.75], [-3.05, 0.05, 37.76], [-11.16, 5.84, 36.63], [-4.43, 5.86, 36.04], [-0.23, 3.9, 35.91], [-8.64, 3.9, 35.91], [-1.93, 5.85, 34.56], [-6.93, 5.85, 34.56], [-11.14, 3.86, 34.47], [-4.45, 3.95, 33.69], [-9.73, 5.8, 32.8], [-12.55, 5.81, 32.81]], "relaxed_positions_A": [[-8.94, 2.58, 6.68], [-8.94, 0.0, 7.36], [-6.7, 1.29, 8.35], [-8.94, 0.0, 10.13], [-6.7, 1.29, 11.06], [-8.94, 2.58, 11.96], [-6.71, 1.29, 13.78], [-8.94, 2.58, 14.69], [-8.94, 7.74, 15.6], [-8.94, 2.58, 17.43], [-8.94, 7.74, 18.34], [-6.71, 1.29, 19.25], [-8.94, 7.74, 21.08], [-6.71, 1.29, 21.99], [-8.94, 2.58, 22.9], [-6.71, 1.29, 24.73], [-8.93, 2.58, 25.61], [-8.92, 7.74, 26.55], [-8.94, 2.57, 28.36], [-8.93, -0.0, 29.26], [-6.72, 1.27, 30.11], [-11.18, 6.45, 6.68], [-11.18, 3.87, 7.36], [-8.94, 5.16, 8.35], [-11.17, 3.87, 10.13], [-8.94, 5.16, 11.06], [-11.18, 6.45, 11.96], [-8.94, 5.16, 13.78], [-11.18, 6.45, 14.69], [-11.18, 3.87, 15.6], [-11.18, 6.45, 17.43], [-11.18, 3.87, 18.34], [-8.94, 5.16, 19.25], [-11.18, 3.87, 21.08], [-8.94, 5.16, 21.99], [-11.18, 6.45, 22.9], [-8.94, 5.16, 24.73], [-11.18, 6.46, 25.61], [-11.18, 3.87, 26.53], [-11.18, 6.45, 28.34], [-11.17, 3.87, 29.22], [-8.97, 5.16, 30.08], [-4.47, 2.58, 6.68], [-4.47, 0.0, 7.36], [-2.23, 1.29, 8.35], [-4.47, 0.0, 10.13], [-2.23, 1.29, 11.06], [-4.47, 2.58, 11.96], [-2.24, 1.29, 13.78], [-4.47, 2.58, 14.69], [-4.47, 7.74, 15.6], [-4.47, 2.58, 17.43], [-4.47, 7.74, 18.34], [-2.24, 1.29, 19.25], [-4.47, 7.74, 21.08], [-2.24, 1.29, 21.99], [-4.47, 2.58, 22.9], [-2.24, 1.29, 24.73], [-4.47, 2.58, 25.65], [-4.47, 7.74, 26.6], [-4.47, 2.57, 28.43], [-4.47, 7.72, 29.38], [-2.22, 1.27, 30.11], [-6.71, 6.45, 6.68], [-6.71, 3.87, 7.36], [-4.47, 5.16, 8.35], [-6.7, 3.87, 10.13], [-4.47, 5.16, 11.06], [-6.71, 6.45, 11.96], [-4.47, 5.16, 13.78], [-6.71, 6.45, 14.69], [-6.71, 3.87, 15.6], [-6.71, 6.45, 17.43], [-6.71, 3.87, 18.34], [-4.47, 5.16, 19.25], [-6.71, 3.87, 21.08], [-4.47, 5.16, 21.99], [-6.71, 6.45, 22.9], [-4.47, 5.16, 24.73], [-6.7, 6.44, 25.63], [-6.7, 3.87, 26.59], [-6.7, 6.43, 28.4], [-6.71, 3.86, 29.37], [-4.47, 5.13, 30.21], [-13.41, 2.58, 6.68], [-13.41, 0.0, 7.36], [-11.17, 1.29, 8.35], [-13.41, 0.0, 10.13], [-11.17, 1.29, 11.06], [0.0, 2.58, 11.96], [-11.18, 1.29, 13.78], [0.0, 2.58, 14.69], [0.0, 0.0, 15.6], [0.0, 2.58, 17.43], [0.0, 0.0, 18.34], [-11.18, 1.29, 19.25], [0.0, 0.0, 21.08], [-11.18, 1.29, 21.99], [0.0, 2.58, 22.9], [-11.18, 1.29, 24.73], [-0.01, 2.58, 25.61], [-0.02, 0.0, 26.55], [-13.41, 2.57, 28.36], [-0.01, -0.0, 29.26], [-11.17, 1.3, 30.09], [-2.23, 6.45, 6.68], [-2.23, 3.87, 7.36], [-13.41, 5.16, 8.35], [-2.23, 3.87, 10.13], [-13.41, 5.16, 11.06], [-2.24, 6.45, 11.96], [0.0, 5.16, 13.78], [-2.24, 6.45, 14.69], [-2.24, 3.87, 15.6], [-2.24, 6.45, 17.43], [-2.24, 3.87, 18.34], [0.0, 5.16, 19.25], [-2.24, 3.87, 21.08], [0.0, 5.16, 21.99], [-2.24, 6.45, 22.9], [0.0, 5.16, 24.73], [-2.24, 6.44, 25.63], [-2.24, 3.87, 26.6], [-2.24, 6.43, 28.4], [-2.23, 3.86, 29.37], [-13.38, 5.16, 30.08], [-5.82, 1.98, 45.28], [-3.06, 1.98, 45.28], [-11.16, 3.91, 44.01], [-4.43, 3.92, 43.57], [-0.22, 1.98, 43.29], [-8.64, 1.98, 43.28], [-1.95, 3.92, 42.0], [-6.91, 3.92, 42.01], [-11.14, 1.97, 41.75], [-4.45, 1.98, 41.32], [-9.76, 0.05, 40.04], [-12.53, 0.03, 40.04], [-5.83, 3.91, 37.87], [-3.06, 3.92, 37.88], [-11.15, 1.96, 36.71], [-4.44, 1.97, 36.16], [-0.22, 0.03, 35.98], [-8.65, 0.04, 35.97], [-1.95, 1.97, 34.63], [-6.92, 1.97, 34.62], [-11.14, 0.06, 34.48], [-4.44, 0.04, 33.88], [-9.74, 1.98, 32.78], [-12.56, 1.98, 32.79], [-5.82, 5.85, 45.28], [-3.06, 5.85, 45.28], [-11.16, 0.04, 44.01], [-4.43, 0.04, 43.57], [-0.22, 5.85, 43.29], [-8.64, 5.86, 43.28], [-1.95, 0.04, 42.0], [-6.91, 0.05, 42.01], [-11.14, 5.85, 41.75], [-4.45, 5.85, 41.32], [-9.76, 3.92, 40.04], [-12.53, 3.9, 40.04], [-5.83, 0.04, 37.87], [-3.06, 0.05, 37.88], [-11.15, 5.85, 36.7], [-4.44, 5.85, 36.16], [-0.22, 3.9, 35.99], [-8.65, 3.9, 35.98], [-1.95, 5.85, 34.63], [-6.92, 5.84, 34.62], [-11.14, 3.88, 34.51], [-4.44, 3.93, 33.86], [-9.75, 5.82, 32.82], [-12.54, 5.82, 32.83]], "largest_force_eV_per_A": 0.036}, "notes_on_the_results": {"warnings": ["The Fermi level has reached r²SCAN's own valence band, whose carriers hold it back, so the barriers are less sure. The edges are read just behind the relaxed atoms.", "HfTe₅ has few states at its Fermi level, which its faces, strain or doping can therefore move, and it's calculated without spin–orbit coupling."]}, "run_times": ["structure search with the learned potential PET-MAD and D3 (174 atoms): 160 s on 16 vCPUs (AMD EPYC).", "r²SCAN+rVV10 potentials and edges of a bulk crystal in our DFT code (3 atoms): 5 s on 16 vCPUs (AMD EPYC).", "HSE06 band edges of a bulk crystal in our DFT code (3 atoms): 7 s on 16 vCPUs (AMD EPYC).", "r²SCAN+rVV10 relaxation of a slab in our DFT code, 3 runs (48 to 174 atoms): 65 to 681 s each on 16 vCPUs (Intel Xeon).", "r²SCAN+rVV10 single point of a slab in our DFT code (174 atoms): 754 s on 60 vCPUs (Intel Xeon).", "r²SCAN+rVV10 single point of a slab in our DFT code, 2 runs (48 to 126 atoms): 289 to 592 s each on 16 vCPUs (Intel Xeon)."]}